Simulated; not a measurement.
{"material": "P6₃/mmc AgCoO₂(0001) on R3m MoS₂(0001)", "family": "junctions of semiconductors and insulators", "design": {"substrate": "MoS2 R3m", "film": "AgCoO2", "fit": 1}, "method": "One abrupt interface between two stoichiometric slabs in vacuum, at 0 K, with the film strained to the substrate. Indices are on the axes of each space group's standard setting. Each crystal was relaxed beforehand in r²SCAN+rVV10 in VASP. The learned potential PET-MAD ranked its faces and endings, and with D3 chose the arrangement, and but for magnetic metals and some other magnets set the film's thinning and inner displacements and each slab's far face, which DFT holds as they are. r²SCAN+rVV10 in our DFT code (PAW, 480 eV, dipole correction) relaxed up to 6 Å on each side of the interface, and the same atoms of each slab alone, for up to three pairs of endings. The values are those of the pair with the highest work of separation less the cost of its two cuts, which is the potential's less what the bare slabs gain in DFT. Band edges are those of the unstrained bulk crystals in HSE06, plus any spin–orbit shift from r²SCAN in VASP, lined up by the atoms' potentials in each slab's middle, and followed to the interface along any field there.", "check_against_measurements": {"summary": "The valence offsets were compared with published measurements on 103 pairs, whatever face was measured, and the conduction offsets on 40, many of them derived from measured gaps. They were 0.91 and 0.93 eV off (root mean square). Half of the valence offsets were within 0.38 eV, but 19 missed by over 1 eV, and the worst by 3.9 eV. Sorted afterwards, those with a face that is said to be made neutral by a partly filled plane, or with a warning of a field, did no better than predicting no change, and those with a gap of over 6 eV were about 1.2 eV off. The work and the dipole are unchecked. About a fifth of the library was added after this comparison: most of its magnets, ordered alloys and semimetals, every crystal of over 24 atoms, and those with Pr, Nd or a noble gas.", "properties": {"valence offset": {"bar": "missed, with a mean error in a change of 0.92 eV, against a bar of 0.35 and 1.76 for predicting no change", "least_change_taken_as_resolved": "0.95 eV"}, "conduction offset": {"bar": "missed, with a mean error in a change of 0.70 eV, against a bar of 0.35 and 1.42 for predicting no change", "least_change_taken_as_resolved": "0.95 eV"}}}, "known_limit": "Our DFT code often warns that a k-mesh, which is shifted off Γ, lacks the crystal's symmetry. For 107 bulk crystals with that warning, the HSE06 gaps were within 0.1 eV of VASP's. Its effect on the slabs is untested.", "warnings": ["Nothing tests how far the two crystals would react in time, or whether this interface could be grown. Other faces, endings or oxygen contents can give very different values."], "caution": "Some of these results are doubtful; see the notes after them.", "substrate": {"formula": "MoS2", "space_group": "R3m", "lattice_lengths_A": [3.178, 3.178, 18.608], "face": "(0001)", "cells_in_the_ending": 1, "outer_planes_before_relaxing": "S, Mo at 1.6 Å", "on_the_relaxed_bare_face": "each element's outermost atom lies at a depth of 0.0 Å for S and 1.6 Å for Mo", "hse06_gap_eV": 1.41, "r2scan_rvv10_gap_without_spin_orbit_coupling_eV": 1.02, "spin_orbit_coupling_included": true, "bare_ionisation_energy_eV": 5.74, "bare_electron_affinity_eV": 4.32}, "film": {"formula": "AgCoO2", "space_group": "P6_3/mmc", "lattice_lengths_A": [2.853, 2.853, 12.242], "face": "(0001)", "cells_in_the_ending": 2, "outer_planes_before_relaxing": "Ag, O₂ at 2.1 Å", "on_the_relaxed_bare_face": "each element's outermost atom lies at a depth of 0.0 Å for Ag, 1.8 Å for O and 2.8 Å for Co", "note": "The lattice lengths are the unstrained crystal's, and the bare levels the strained film's.", "hse06_gap_eV": 2.8, "r2scan_rvv10_gap_without_spin_orbit_coupling_eV": 1.12, "spin_orbit_coupling_included": true, "bare_ionisation_energy_eV": 5.45, "bare_electron_affinity_eV": 2.66}, "fit": "4 cells of AgCoO₂(0001) on 3 of MoS₂(0001), with [11-20] along [10-10], in 26.2 Å² and 100 atoms; the film is strained by −3.5% and −3.5% in the plane and +1.5% along its normal", "values": {"valence_offset_eV": -0.32, "conduction_offset_eV": 1.07, "work_of_separation_J_per_m2": 1.2, "shortest_distance_across_A": 2.29, "interface_dipole_eV": -0.6, "alignment": "straddling (type I), with the lower conduction edge in MoS₂ and the higher valence edge in MoS₂"}, "standard_errors": {}, "definitions": {"valence_offset_eV": "The film's valence edge less the substrate's.", "conduction_offset_eV": "The film's conduction edge less the substrate's.", "work_of_separation_J_per_m2": "The energy to part the interface into two relaxed slabs, with the film still strained.", "shortest_distance_across_A": "The shortest distance between an atom of the substrate and one of the film.", "interface_dipole_eV": "How far joining raises the film's levels against the substrate's, from where a common vacuum level puts them."}, "search": ["the learned potential PET-MAD, with D3's dispersion, relaxed 32 placings, and has a work of separation of 1.41 J/m² for this one", "MoS₂ ends, before relaxing and in one cell of its face, in S, Mo at 1.6 Å", "AgCoO₂(0001) is made neutral by a partly filled outer plane, and ends, before relaxing and in 2 cells of its face, in Ag, O₂ at 2.1 Å"], "other_endings": [], "bonding": "shortest distance across 2.29 Å (Ag–S, the film's atom first); contacts within 1.17 times their covalent radii and 0.7 Å of both atoms' shortest: Ag–S 7.6 per nm² at 2.29–2.41 Å", "structure": {"cell_A": [[0.0, 5.504, 0.0], [-4.766, -2.752, 0.0], [0.0, 0.0, 61.44]], "symbols": "S Mo S S Mo S S Mo S S Mo S S Mo S S Mo S S Mo S S Mo S S Mo S S Mo S S Mo S S Mo S Ag O O Co Co O O Ag Ag O O Co Co O O Ag Ag O O Co Co O O Ag Ag O O Co Co O O Ag Ag O O Co Co O O Ag Ag O O Co Co O O Ag Ag O O Co Co O O Ag Ag O O Co Co O O Ag", "substrate_atoms": 36, "positions_from_the_learned_potential_A": [[-1.59, 0.93, 6.65], [-1.59, 2.76, 8.21], [-1.59, 0.93, 9.76], [-3.18, 0.0, 12.8], [-3.18, 1.83, 14.35], [-3.18, 0.0, 15.91], [-3.18, 1.83, 19.0], [-1.59, 0.92, 20.55], [-3.18, 1.83, 22.11], [-1.57, 0.9, 25.11], [-1.54, 2.73, 26.67], [-1.57, 0.9, 28.24], [-3.18, -1.83, 6.65], [-3.18, 0.01, 8.21], [-3.18, -1.82, 9.76], [-0.0, 0.0, 12.8], [-0.0, 1.83, 14.35], [-4.77, -2.75, 15.91], [-4.77, -0.92, 19.0], [-3.18, -1.83, 20.55], [-4.77, -0.92, 22.11], [-3.16, 3.65, 25.13], [-3.17, 0.01, 26.67], [-3.16, 3.65, 28.17], [-0.0, 3.68, 6.65], [-0.0, 0.01, 8.21], [-0.0, 3.68, 9.76], [-1.59, 2.75, 12.8], [-1.59, 4.59, 14.35], [-1.59, 2.75, 15.91], [-1.59, 4.59, 19.0], [-0.0, 3.67, 20.55], [-1.59, 4.59, 22.11], [-4.75, 0.9, 25.1], [-0.01, 5.46, 26.67], [-4.75, 0.9, 28.23], [-4.09, -0.49, 54.79], [-0.73, 2.25, 53.01], [-3.17, 3.63, 53.05], [-4.73, -1.88, 52.02], [-2.35, 2.25, 52.07], [-3.92, 2.25, 51.06], [-1.57, 3.62, 51.08], [-3.94, 2.25, 48.96], [-1.56, 3.62, 48.96], [-3.93, 2.25, 46.84], [-1.55, 3.63, 46.84], [-4.73, -1.88, 45.85], [-2.35, 2.25, 45.85], [-0.76, 2.25, 44.87], [-3.14, 3.63, 44.87], [-0.76, 2.25, 42.75], [-3.14, 3.63, 42.75], [-0.76, 2.25, 40.63], [-3.14, 3.63, 40.63], [-4.73, -1.88, 39.64], [-2.35, 2.25, 39.64], [-3.94, 2.25, 38.66], [-1.55, 3.63, 38.66], [-3.94, 2.25, 36.54], [-1.56, 3.62, 36.54], [-3.95, 2.24, 34.44], [-1.54, 3.63, 34.44], [-4.74, -1.88, 33.47], [-2.35, 2.25, 33.47], [-0.78, 2.22, 32.47], [-3.14, 3.63, 32.51], [-3.15, 3.63, 30.47], [-4.09, 2.26, 54.79], [-0.73, 5.0, 53.01], [-3.17, 0.87, 53.05], [-4.73, 0.87, 52.02], [-2.35, -0.5, 52.07], [-3.92, -0.5, 51.06], [-1.57, 0.87, 51.08], [-3.94, -0.5, 48.96], [-1.56, 0.87, 48.96], [-3.93, -0.5, 46.84], [-1.55, 0.87, 46.84], [-4.73, 0.87, 45.85], [-2.35, -0.5, 45.85], [-0.76, 5.0, 44.87], [-3.14, 0.88, 44.87], [-0.76, 5.01, 42.75], [-3.14, 0.88, 42.75], [-0.76, 5.0, 40.63], [-3.14, 0.87, 40.63], [-4.73, 0.87, 39.64], [-2.35, -0.5, 39.64], [-3.94, -0.5, 38.66], [-1.55, 0.87, 38.66], [-3.94, -0.5, 36.54], [-1.56, 0.87, 36.54], [-3.95, -0.49, 34.44], [-1.55, 0.88, 34.45], [-4.73, 0.88, 33.41], [-2.35, -0.49, 33.47], [-0.78, 5.03, 32.47], [-3.11, 0.88, 32.47], [-1.56, 0.88, 30.66]], "relaxed_positions_A": [[-1.59, 0.93, 6.65], [-1.59, 2.76, 8.21], [-1.59, 0.93, 9.76], [-3.18, 0.0, 12.8], [-3.18, 1.83, 14.35], [-3.18, 0.0, 15.91], [-3.18, 1.83, 19.0], [-1.59, 0.92, 20.55], [-3.18, 1.83, 22.11], [-1.57, 0.9, 25.14], [-1.56, 2.72, 26.7], [-1.57, 0.9, 28.29], [-3.18, -1.83, 6.65], [-3.18, 0.01, 8.21], [-3.18, -1.82, 9.76], [0.0, 0.0, 12.8], [0.0, 1.83, 14.35], [-4.77, -2.75, 15.91], [-4.77, -0.92, 19.0], [-3.18, -1.83, 20.55], [-4.77, -0.92, 22.11], [-3.16, 3.65, 25.16], [-3.16, 0.0, 26.7], [-3.16, 3.65, 28.21], [-0.0, 3.68, 6.65], [-0.0, 0.01, 8.21], [-0.0, 3.68, 9.76], [-1.59, 2.75, 12.8], [-1.59, 4.59, 14.35], [-1.59, 2.75, 15.91], [-1.59, 4.59, 19.0], [0.0, 3.67, 20.55], [-1.59, 4.59, 22.11], [-4.75, 0.9, 25.14], [-0.0, 5.47, 26.7], [-4.75, 0.9, 28.28], [-4.09, -0.48, 54.83], [-0.73, 2.26, 53.06], [-3.17, 3.63, 53.1], [-4.73, -1.87, 52.07], [-2.35, 2.26, 52.12], [-3.92, 2.26, 51.11], [-1.57, 3.63, 51.12], [-3.94, 2.25, 49.01], [-1.56, 3.63, 49.01], [-3.93, 2.26, 46.89], [-1.55, 3.63, 46.89], [-4.73, -1.87, 45.9], [-2.34, 2.26, 45.9], [-0.76, 2.26, 44.92], [-3.14, 3.64, 44.92], [-0.76, 2.26, 42.8], [-3.14, 3.64, 42.8], [-0.76, 2.26, 40.68], [-3.14, 3.63, 40.68], [-4.73, -1.87, 39.69], [-2.35, 2.26, 39.69], [-3.94, 2.26, 38.71], [-1.55, 3.63, 38.71], [-3.94, 2.25, 36.59], [-1.56, 3.63, 36.59], [-3.95, 2.24, 34.47], [-1.54, 3.63, 34.47], [-4.74, -1.87, 33.49], [-2.35, 2.24, 33.49], [-0.78, 2.23, 32.47], [-3.15, 3.63, 32.53], [-3.16, 3.64, 30.51], [-4.09, 2.27, 54.83], [-0.73, 5.01, 53.06], [-3.17, 0.88, 53.1], [-4.73, 0.88, 52.07], [-2.35, -0.49, 52.12], [-3.92, -0.49, 51.11], [-1.57, 0.88, 51.12], [-3.94, -0.5, 49.01], [-1.56, 0.88, 49.01], [-3.93, -0.49, 46.89], [-1.55, 0.88, 46.89], [-4.73, 0.88, 45.9], [-2.34, -0.49, 45.9], [-0.76, 5.01, 44.92], [-3.14, 0.88, 44.92], [-0.76, 5.01, 42.8], [-3.14, 0.89, 42.8], [-0.76, 5.01, 40.68], [-3.14, 0.88, 40.68], [-4.73, 0.88, 39.69], [-2.35, -0.49, 39.69], [-3.94, -0.49, 38.71], [-1.55, 0.88, 38.71], [-3.94, -0.5, 36.59], [-1.56, 0.88, 36.59], [-3.95, -0.49, 34.47], [-1.56, 0.88, 34.48], [-4.73, 0.88, 33.42], [-2.35, -0.49, 33.49], [-0.78, 5.03, 32.47], [-3.11, 0.88, 32.47], [-1.56, 0.89, 30.69]], "largest_force_eV_per_A": 0.077}, "notes_on_the_results": {"warnings": ["Alone, the slab of AgCoO₂ has states deep in its gap, as a face that isn't fully reconstructed does. Its bare levels, the dipole and the work may therefore be far from a real surface's, and so may the line-up where the crystals hardly bond.", "The joined cell has next to no gap in r²SCAN, so the offsets depend on how the states there are filled.", "The joined cell has rearranged, moving an atom of Ag in AgCoO₂ by 1.6 Å, and another search could end elsewhere.", "Alone, the slab of AgCoO₂ has rearranged, moving an atom of Ag by 1.5 Å. Its bare levels are that slab's, and the work is measured against it."]}, "run_times": ["structure search with the learned potential PET-MAD and D3 (100 atoms): 227 s on 16 vCPUs (Intel Xeon).", "r²SCAN+rVV10 potentials and edges of a bulk crystal in our DFT code, 2 runs (3 to 8 atoms): 4 to 9 s each on 16 vCPUs (AMD EPYC).", "HSE06 band edges of a bulk crystal in our DFT code, 2 runs (3 to 8 atoms): 9 to 17 s each on 16 vCPUs (AMD EPYC).", "r²SCAN+rVV10 relaxation of a slab in our DFT code, 3 runs (36 to 100 atoms): 31 to 409 s each on 16 vCPUs (AMD EPYC, Intel Xeon).", "r²SCAN+rVV10 single point of a slab in our DFT code, 3 runs (36 to 100 atoms): 22 to 201 s each on 16 vCPUs (AMD EPYC)."]}